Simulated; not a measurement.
{"material": "amorphous Si₉₅Mg₅ oxynitride with 15% N", "family": "silicate, aluminate and oxynitride glasses", "design": {"Al": 0, "Mg": 5, "Sr": 0, "La": 0, "Y": 0, "Sc": 0, "Ta": 0, "Ti": 0, "nitrogen": 15}, "nominal_atomic_percent": {"Si": 33.76, "Mg": 1.78, "O": 54.79, "N": 9.67}, "method": "One small cell of this glass, which a learned potential quenched from the melt. r²SCAN in the DFT code relaxed the atoms without spin, in a cell whose volume the potential had set, and HSE06 was run on the result. A gap lies between a cell's highest filled and lowest empty levels at Γ, so tail and defect states count. The formation energy is from the elements' crystals and O₂ and N₂ molecules, with no correction. The quench is many orders of magnitude faster than any real melt's, and the glass has no hydrogen or pores, so a deposited film may be denser or lighter. This composition may crystallise, unmix or lose nitrogen when it is really melted.", "check_against_measurements": "None of these values has been checked against measurements.", "atoms_in_the_cell": {"Mg": 1, "N": 8, "O": 45, "Si": 28}, "shows_crystalline_order": false, "formation_energy_ev_per_atom": -2.546, "r2scan_gap_ev": 3.587, "hse06_gap_ev": 4.497, "relaxation": {"converged": true, "steps": 15, "energy_change_ev": -0.149, "largest_force_left_ev_per_angstrom": 0.047}, "structure_from_the_learned_potential": {"cubic_cell_side_angstrom": 10.442, "positions_angstrom": {"Mg": [[6.783, 3.555, 10.208]], "N": [[1.384, 7.889, 4.925], [5.902, 4.574, 1.184], [5.558, 1.826, 7.43], [4.442, 3.138, 9.793], [9.366, 7.896, 9.595], [6.738, 7.689, 5.159], [9.811, 6.969, 3.363], [2.056, 6.928, 2.264]], "O": [[0.206, 4.72, 2.823], [4.406, 8.612, 9.041], [6.962, 0.015, 5.091], [10.363, 6.095, 0.705], [7.092, 1.542, 0.158], [0.228, 9.762, 3.464], [3.232, 5.325, 0.436], [3.688, 3.231, 2.063], [9.647, 4.247, 7.623], [4.332, 7.615, 0.817], [8.16, 2.751, 8.757], [9.195, 8.9, 5.27], [4.676, 1.329, 3.929], [9.601, 4.64, 5.166], [9.818, 1.361, 10.275], [1.228, 3.192, 6.318], [3.967, 7.346, 4.391], [3.75, 3.856, 7.196], [6.777, 7.863, 9.498], [4.637, 9.647, 6.718], [2.782, 9.333, 3.098], [4.477, 0.994, 0.862], [6.679, 0.819, 2.521], [5.883, 6.598, 2.903], [6.12, 9.536, 0.633], [1.154, 10.352, 1.249], [8.327, 5.189, 9.606], [7.796, 6.619, 1.177], [1.19, 5.706, 6.522], [3.697, 0.578, 8.797], [3.227, 3.339, 4.634], [2.121, 1.396, 3.208], [6.361, 4.247, 8.294], [2.026, 1.782, 10.232], [7.906, 4.916, 3.142], [3.06, 1.349, 6.393], [5.45, 9.215, 3.44], [2.971, 7.556, 7.073], [0.549, 7.968, 7.592], [7.651, 8.473, 7.241], [8.138, 10.328, 8.884], [5.373, 7.001, 7.291], [7.789, 5.758, 7.049], [0.82, 9.901, 9.229], [1.825, 7.537, 10.02]], "Si": [[1.579, 10.37, 2.788], [0.498, 6.222, 2.219], [5.502, 7.7, 3.971], [4.329, 8.239, 7.493], [2.832, 2.952, 6.166], [2.859, 6.889, 0.706], [8.099, 4.456, 8.126], [8.037, 8.711, 8.901], [6.842, 5.623, 2.074], [6.842, 6.968, 6.7], [7.647, 9.074, 5.569], [0.609, 8.285, 9.186], [3.463, 2.316, 3.398], [5.394, 8.353, 10.268], [6.05, 0.626, 1.053], [3.643, 1.628, 10.015], [0.847, 0.659, 10.317], [9.373, 5.291, 3.726], [0.204, 4.441, 6.404], [1.515, 7.272, 6.509], [8.378, 1.367, 9.535], [5.894, 0.27, 3.836], [8.924, 6.445, 0.029], [4.315, 4.153, 0.833], [5.039, 3.263, 8.079], [2.586, 7.823, 3.68], [10.325, 8.364, 4.235], [4.326, 0.749, 7.279]]}}, "structure_relaxed_by_dft": {"cubic_cell_side_angstrom": 10.442, "positions_angstrom": {"Mg": [[6.685, 3.428, 10.179]], "N": [[1.38, 7.767, 4.918], [5.924, 4.607, 1.121], [5.516, 1.788, 7.417], [4.46, 3.102, 9.794], [9.403, 7.894, 9.542], [6.739, 7.655, 5.161], [9.825, 7.029, 3.255], [2.075, 6.934, 2.231]], "O": [[0.172, 4.754, 2.757], [4.409, 8.689, 9.027], [7.002, 10.438, 5.103], [10.435, 6.11, 0.633], [7.072, 1.468, 0.218], [0.286, 9.799, 3.583], [3.21, 5.297, 0.423], [3.768, 3.215, 2.059], [9.491, 3.993, 7.451], [4.357, 7.554, 0.75], [8.139, 2.739, 8.923], [9.21, 8.829, 5.278], [4.697, 1.332, 3.985], [9.614, 4.837, 5.124], [9.801, 1.333, 10.425], [1.232, 3.33, 6.208], [4.001, 7.249, 4.341], [3.745, 3.872, 7.186], [6.784, 7.869, 9.462], [4.476, 9.662, 6.69], [2.802, 9.305, 3.19], [4.474, 0.921, 0.846], [6.673, 0.789, 2.557], [5.958, 6.701, 2.792], [6.131, 9.467, 0.682], [1.164, 10.276, 1.333], [8.437, 5.184, 9.531], [7.875, 6.592, 1.105], [0.965, 5.791, 6.805], [3.568, 0.62, 8.781], [3.265, 3.381, 4.605], [2.177, 1.402, 3.202], [6.351, 4.221, 8.279], [2.02, 1.788, 10.368], [7.895, 4.953, 3.111], [2.995, 1.416, 6.376], [5.432, 9.221, 3.493], [2.98, 7.452, 7.094], [0.621, 8.203, 7.562], [7.658, 8.49, 7.225], [8.169, 10.324, 8.927], [5.37, 7.048, 7.313], [7.784, 5.776, 7.081], [0.822, 9.961, 9.315], [1.864, 7.57, 9.976]], "Si": [[1.629, 10.367, 2.864], [0.513, 6.243, 2.161], [5.523, 7.68, 3.947], [4.286, 8.256, 7.485], [2.822, 3.015, 6.129], [2.866, 6.869, 0.666], [8.065, 4.407, 8.122], [8.058, 8.715, 8.89], [6.877, 5.646, 2.002], [6.832, 6.97, 6.721], [7.663, 9.037, 5.559], [0.642, 8.359, 9.177], [3.507, 2.332, 3.405], [5.398, 8.347, 10.234], [6.035, 0.56, 1.097], [3.617, 1.612, 10.041], [0.847, 0.668, 0.006], [9.365, 5.358, 3.649], [0.125, 4.483, 6.381], [1.488, 7.289, 6.553], [8.384, 1.338, 9.642], [5.902, 0.269, 3.882], [8.995, 6.428, 10.402], [4.334, 4.15, 0.808], [5.024, 3.234, 8.038], [2.607, 7.768, 3.69], [10.341, 8.352, 4.22], [4.228, 0.774, 7.274]]}}, "run_times": ["a learned potential's quench at 7 K/ps in LAMMPS, 4 melts to a run, 4 runs (397 to 402 atoms): 2,982 to 3,090 s each on 4 vCPUs (AMD EPYC).", "a learned potential's quench of 6 small cells in LAMMPS (82 atoms): 160 s on 4 vCPUs (AMD EPYC).", "r²SCAN relaxation, 6 runs (81 to 82 atoms): 17 to 96 s each on 16 vCPUs (AMD EPYC, Intel Xeon).", "r²SCAN single point, 6 runs (81 to 82 atoms): 6 to 12 s each on 16 vCPUs (AMD EPYC, Intel Xeon).", "HSE06 single point, 6 runs (81 to 82 atoms): 15 to 27 s each on 16 vCPUs (AMD EPYC, Intel Xeon)."]}